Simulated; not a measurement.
{"series": "Adsorption of single atoms on Pt(111), with a quarter layer of O in fcc hollows (2×2)", "what_changes": "the element", "about": "These values are gathered from the members' own records, and the series may have further members that aren't given here. A pair of members is compared in the methods that have both. The methods disagree on it if two put it in opposite orders, each by more than any stated margin, and it's otherwise too close to tell if one is within that margin. Signs are counted likewise. A percentage is null where the mean size is within the margin. Agreement between methods doesn't show that they're right.", "quantities": [{"quantity": "adsorption energy, in eV", "methods_and_checks": ["Plane-wave PAW DFT, with one adsorbate in a periodic slab's cell. A learned potential proposed the poses, r²SCAN+rVV10 relaxed the best, and the other functionals took its lowest structure, which they relaxed again on metals and left as it was elsewhere, so another form may be lower in them. Each value is for the lowest structure found in which the adsorbate stays whole, counted from the clean slab and the free adsorbate, and is negative for binding. A member that reacted in every start, or in effect in its lowest structure, is missing. Reactions weren't searched for and no barrier was calculated, so a member with no remark on a lower product may be only metastable too. Members can also differ in their cell, as each one's coverage shows, and unlike surfaces in their slab's thickness and in how fully they're ended."], "members": [{"member": "H", "note": "0.9 per nm²; H bonded to the surface's Pt at 1.55 Å; its class is unchecked against measurements; its own record has a doubt", "r²SCAN+rVV10": -2.81, "rev-vdW-DF2": -2.8, "vdW-DF2": -2.59, "RPBE": -2.51}, {"member": "N", "note": "0.9 per nm²; N bonded to the surface's O at 1.24 Å, with 2 Pt–O bonds of the slab opened; the search also met a lower product of a reaction, at -4.54 eV in r²SCAN+rVV10; its class is unchecked against measurements; its own record has a doubt", "r²SCAN+rVV10": -3.95}, {"member": "O", "note": "0.9 per nm²; O bonded to the surface's Pt at 2.00 Å; its class is unchecked against measurements", "r²SCAN+rVV10": -3.63, "rev-vdW-DF2": -3.84, "vdW-DF2": -3.57, "RPBE": -3.24}, {"member": "F", "note": "0.9 per nm²; F bonded to the surface's Pt at 1.96 Å; its class is unchecked against measurements; its own record has a doubt", "r²SCAN+rVV10": -3.01, "rev-vdW-DF2": -3.15, "vdW-DF2": -2.9, "RPBE": -2.7}, {"member": "Cl", "note": "0.9 per nm²; Cl bonded to the surface's Pt at 2.29 Å; its class is unchecked against measurements; its own record has a doubt", "r²SCAN+rVV10": -2.67, "rev-vdW-DF2": -2.58, "vdW-DF2": -2.17, "RPBE": -2.06}], "agreement": {"margin": 0.05, "all methods": {"on_each_member's_sign": {"agree": 4, "disagree": 0}, "on_each_pair's_order": {"agree": 6, "disagree": 0}}, "rev-vdW-DF2 against r²SCAN+rVV10": {"on_each_member's_sign": {"agree": 4, "disagree": 0}, "on_each_pair's_order": {"agree": 6, "disagree": 0}, "mean_difference": -0.0625, "mean_absolute_difference_as_percent_of_the_mean_size": 3.7, "mean_absolute_difference_in_changes_between_members_as_percent_of_their_mean_size": 34.1}, "vdW-DF2 against r²SCAN+rVV10": {"on_each_member's_sign": {"agree": 4, "disagree": 0}, "on_each_pair's_order": {"agree": 6, "disagree": 0}, "mean_difference": 0.223, "mean_absolute_difference_as_percent_of_the_mean_size": 7.3, "mean_absolute_difference_in_changes_between_members_as_percent_of_their_mean_size": 46.4}, "RPBE against r²SCAN+rVV10": {"on_each_member's_sign": {"agree": 4, "disagree": 0}, "on_each_pair's_order": {"agree": 6, "disagree": 0}, "mean_difference": 0.402, "mean_absolute_difference_as_percent_of_the_mean_size": 13.3, "mean_absolute_difference_in_changes_between_members_as_percent_of_their_mean_size": 32.8}}}]}